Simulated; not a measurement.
{"subject": "a clean grain boundary", "material": "Si (diamond)", "boundary": "Σ19 (116)[1-10] symmetric tilt boundary", "method": "Plane-wave PAW DFT in our DFT code, at 0 K, without vibrations or spin–orbit coupling. The cell is a periodic bicrystal of 352 atoms, with two equivalent boundaries about 20 Å apart. r²SCAN relaxed its atoms (to 0.01 eV/Å, from a shaken start in place of the program's test for saddles) and its third vector, with the other two held at r²SCAN's bulk lattice. The boundary's energy is the bicrystal's excess over the perfect crystal, on the same k-points in the plane. The work of separation is the energy to part one boundary into two faces in the same repeat, so it has no plastic work and no larger reconstruction. The faces are as the cut leaves them, and may keep part of the boundary. r²SCAN relaxed the faces on a coarser mesh, and their energy is on the bicrystal's. The values in HSE06 and PBEsol are single points on r²SCAN's structures, scaled evenly to each method's own bulk volume. The bicrystal's mesh has 3 k-points, a Gaussian smearing of 0.01 eV is extrapolated to none, and the smooth cutoff's middle is 450 eV in r²SCAN, 300 eV in HSE06 and 450 eV in PBEsol. The search for lower electronic states was on for these energies.", "search": "Potentials only proposed the structures. 20,840 trials, many with annealing, varied the grains' slide and the boundary's number of atoms, in repeats of up to 2 coincidence cells. Most ran on Tersoff's and Kumagai's potentials for silicon, scaled to this lattice, and the learned potential PET-MAD ranked the best. The first two searches, which were independent, did not end on the same energy. r²SCAN relaxed 4 candidates, and this is the lowest that ended soundly, or the simplest within 0.003 J/m² plus 0.7% of it. The cut is the weakest that the potential found among 150 flat and wavy ones, with the two weakest compared in r²SCAN.", "lab_check": "Our energies of semiconductors' boundaries have no lab check, as we found no usable measurement in Si or Ge.", "our_tests": "These are of samples from all our crystals. Of 62 boundaries searched again, about three times as long and from other seeds, 4 fell by 3 to 5% in energy and no other by over 1%. In 30, grains 1.7 times as thick changed the energy by 1.3% on average (at most 6.5%), and the excess volume by 0.03 Å (10% of its mean). Relaxing 13 again, with no symmetry and the program's own tolerances and test for saddles, left 12 within 0.5%, while one grain of the other transformed. On six, VASP's r²SCAN was within 3% of our DFT code's in the work of separation, and in the energy within 4%, or 0.003 J/m² for a twin of 0.02.", "doubts": ["Its work of separation is an upper bound, as a larger repeat or a further search may find a weaker cut.", "Some of these results are doubtful; see the notes after them."], "geometry": {"relation": "The upper grain is the lower one turned by 180° about the boundary's normal.", "disorientation_deg": 26.5, "lower_grain's_directions": {"x": "[1-10]", "y": "[33-1]"}, "r²SCAN_lattice_constants_A": [5.444, 5.444, 5.444], "in_series": ["symmetric tilt about [1-10], at 26.5° (the tilt angle, which is 0° on (001))"]}, "boundary_energy_J_m2": {"r²SCAN": 0.694, "HSE06": 0.677, "PBEsol": 0.586}, "work_of_separation_J_m2": {"r²SCAN": 2.38, "HSE06": 2.38, "PBEsol": 2.26}, "agreement": "The methods agree on the sign of the boundary's energy, and span 16% of r²SCAN's value. The methods agree on the sign of the work of separation, and span 5% of r²SCAN's value.", "r²SCAN_plain_faces": {"about": "r²SCAN relaxed the perfect crystal's slab, 14 Å thick or more and in its smallest repeat, at the flat cut on this plane that the potential found weakest. Where the grains' planes differ, it's the mean of their two slabs. They weren't rebuilt, and here lie well above the faces that the boundary's own cut leaves. The work to those faces is the work of that cleaving less the boundary's energy.", "work_of_cleaving_the_perfect_crystal_J_m2": 3.84, "work_of_separation_to_those_faces_J_m2": 3.15}, "r²SCAN_form": {"about": "A bond joins atoms within 2.95 Å. An atom is disturbed if its nearest shells, of twelve or more atoms, lie, as a root mean square, over a tenth of the shortest bond from their places in either grain. A hole's radius is the distance from its middle to the nearest nucleus. Counts are for one boundary.", "excess_volume_A3_per_A2": 0.36, "repeat_in_coincidence_cells": 2, "repeat's_area_A2": 182.7, "the_boundary's_plane_is": "no mirror or glide plane", "disturbed_atoms_per_nm2": 48.7, "net_bonds_missing_per_nm2": 0.0, "bonds_cut_in_separation_per_nm2": 9.9, "shortest_distances_A": {"bicrystal": {"Si–Si": 2.29}, "bulk": {"Si–Si": 2.36}}, "roomiest_hole's_radius_A": {"bicrystal": 3.01, "bulk": 2.36}}, "r²SCAN_sites": {"about": "The 12 most disturbed of the boundary's unlike sites, and then the bulk's.", "columns": ["element", "height_over_the_boundary_A", "in_each_repeat", "bonds", "shortest_bond_A", "mean_bond_A", "voronoi_volume_A3"], "rows": [["Si", 0.54, 1, 4, 2.32, 2.41, 21.8], ["Si", -1.16, 1, 4, 2.35, 2.37, 21.4], ["Si", -1.03, 1, 4, 2.35, 2.38, 21.1], ["Si", 0.28, 1, 4, 2.35, 2.38, 22.0], ["Si", 0.21, 1, 4, 2.32, 2.38, 21.2], ["Si", 1.04, 1, 4, 2.4, 2.41, 22.9], ["Si", 0.98, 1, 4, 2.38, 2.41, 22.7], ["Si", 2.44, 1, 4, 2.32, 2.37, 21.0], ["Si", 3.16, 1, 4, 2.37, 2.4, 21.9], ["Si", -3.1, 1, 4, 2.35, 2.4, 21.9], ["Si", 2.47, 1, 4, 2.33, 2.37, 21.0], ["Si", -3.15, 1, 4, 2.35, 2.39, 21.8], ["Si", "bulk", null, 4, 2.36, 2.36, 20.2]]}, "band_edges_eV": {"about": "The bicrystal's levels are of its sampled k-points alone, which can miss their extremes by tenths of an eV, and a level within about 0.05 eV of an edge can't be told from it. The grains' edges are the perfect crystal's, aligned by the potentials at the atoms in their middles, and where the grains differ, the edge nearer to midgap is taken, and their offset alone narrows the cell's gap. A level beyond its edge, or a gap wider than the crystal's, comes from that sampling or the thin grains, and means only that no level was found in the gap there.", "r²SCAN": {"gap": 0.97, "the_perfect_crystal's_gap": 0.8, "highest_filled_level_over_the_valence_edge": -0.09, "lowest_empty_level_over_the_conduction_edge": 0.07}, "HSE06": {"gap": 1.32, "the_perfect_crystal's_gap": 1.14, "highest_filled_level_over_the_valence_edge": -0.09, "lowest_empty_level_over_the_conduction_edge": 0.09}, "PBEsol": {"gap": 0.67, "the_perfect_crystal's_gap": 0.49, "highest_filled_level_over_the_valence_edge": -0.1, "lowest_empty_level_over_the_conduction_edge": 0.08}}, "r²SCAN_other_forms": [{"repeat_in_coincidence_cells": 2, "boundary_energy_J_m2": 0.696, "excess_volume_A3_per_A2": 0.36}, {"repeat_in_coincidence_cells": 2, "boundary_energy_J_m2": 0.707, "excess_volume_A3_per_A2": 0.36}], "r²SCAN_structure": {"about": "The relaxed bicrystal, in Cartesian Å. One boundary lies at z = 19.79, and the other at about 0.", "cell": [[7.699, 0.0, 0.0], [3.85, 23.731, 0.0], [0.0, 0.0, 39.586]], "atoms": ["Si 7.73 10.89 0.21", "Si 3.77 10.88 0.28", "Si 6.19 3.07 0.54", "Si 7.23 20.70 0.57", "Si 3.70 3.05 0.60", "Si 11.06 20.79 0.63", "Si 9.53 16.47 0.78", "Si 5.65 16.37 0.93", "Si 7.65 15.01 0.98", "Si 3.69 14.99 1.04", "Si 6.92 0.87 1.21", "Si 7.59 6.91 1.23", "Si 3.73 6.93 1.27", "Si 3.19 0.82 1.29", "Si 5.32 20.36 1.88", "Si 9.15 20.38 1.88", "Si 7.19 4.67 2.07", "Si 3.45 4.73 2.22", "Si 8.26 10.52 2.44", "Si 3.01 10.52 2.47", "Si 1.25 0.54 2.54", "Si 9.28 18.11 2.59", "Si 5.13 0.44 2.65", "Si 5.43 18.10 2.65", "Si 7.58 8.35 3.11", "Si 3.62 8.36 3.15", "Si 8.20 14.25 3.16", "Si 2.96 14.24 3.20", "Si 1.44 4.30 3.42", "Si 5.31 22.06 3.51", "Si 5.36 4.39 3.55", "Si 9.16 22.00 3.58", "Si 7.37 17.91 3.97", "Si 3.48 17.91 3.97", "Si 7.59 12.13 4.02", "Si 3.53 12.13 4.08", "Si 1.43 2.10 4.32", "Si 5.30 2.12 4.34", "Si 5.58 8.11 4.41", "Si 1.71 7.95 4.50", "Si 11.12 21.73 4.86", "Si 7.23 21.74 4.86", "Si 7.46 15.75 4.86", "Si 3.48 15.77 4.91", "Si 5.57 11.83 5.26", "Si 1.54 5.77 5.30", "Si 5.44 5.92 5.32", "Si 9.38 11.78 5.50", "Si 3.38 1.79 5.65", "Si 7.23 1.79 5.68", "Si 7.31 19.53 5.70", "Si 3.46 19.52 5.71", "Si 5.48 15.43 6.13", "Si 5.55 9.64 6.19", "Si 1.68 9.56 6.26", "Si 9.30 15.50 6.30", "Si 7.27 23.33 6.58", "Si 11.13 23.33 6.58", "Si 3.49 5.53 6.61", "Si 7.34 5.54 6.65", "Si 5.39 19.20 7.03", "Si 9.23 19.23 7.04", "Si 5.51 13.31 7.11", "Si 9.34 13.35 7.23", "Si 3.45 3.33 7.43", "Si 7.29 3.34 7.47", "Si 3.62 9.30 7.54", "Si 7.43 9.29 7.57", "Si 9.20 23.00 7.89", "Si 5.36 23.00 7.90", "Si 5.44 17.01 7.90", "Si 9.27 17.07 8.01", "Si 3.53 7.10 8.39", "Si 7.38 7.10 8.42", "Si 3.60 13.02 8.49", "Si 7.40 13.03 8.51", "Si 1.54 3.04 8.77", "Si 5.36 3.01 8.77", "Si 5.37 20.80 8.78", "Si 9.21 20.81 8.79", "Si 3.53 16.72 9.26", "Si 7.33 16.72 9.29", "Si 3.60 10.84 9.34", "Si 7.44 10.84 9.36", "Si 1.52 0.85 9.63", "Si 5.36 0.83 9.64", "Si 5.44 6.78 9.73", "Si 1.61 6.80 9.73", "Si 3.44 20.48 10.11", "Si 7.28 20.48 10.12", "Si 3.57 14.58 10.26", "Si 7.39 14.57 10.29", "Si 5.38 4.57 10.54", "Si 1.58 4.59 10.55", "Si 5.51 10.54 10.68", "Si 9.38 10.55 10.69", "Si 7.29 0.52 10.93", "Si 3.43 0.53 10.95", "Si 3.49 18.28 11.00", "Si 7.30 18.29 11.03", "Si 5.48 8.34 11.51", "Si 1.65 8.35 11.53", "Si 9.36 14.27 11.61", "Si 5.48 14.28 11.64", "Si 7.32 4.24 11.80", "Si 11.09 22.08 11.83", "Si 7.23 22.09 11.84", "Si 3.48 4.28 11.92", "Si 9.26 17.95 12.31", "Si 5.38 17.97 12.36", "Si 5.54 12.08 12.49", "Si 9.43 12.08 12.51", "Si 7.29 2.06 12.69", "Si 3.43 2.06 12.72", "Si 7.41 8.05 12.83", "Si 3.57 8.04 12.86", "Si 9.15 21.78 13.15", "Si 5.29 21.78 13.16", "Si 9.33 15.83 13.40", "Si 5.47 15.85 13.42", "Si 7.35 5.80 13.53", "Si 3.53 5.86 13.71", "Si 7.48 11.81 13.81", "Si 3.66 11.74 13.88", "Si 9.20 19.59 13.96", "Si 5.36 1.72 14.00", "Si 5.31 19.61 14.01", "Si 1.49 1.72 14.02", "Si 7.50 9.61 14.63", "Si 3.68 9.49 14.73", "Si 7.42 15.55 14.77", "Si 3.56 15.55 14.79", "Si 1.52 5.50 14.89", "Si 9.05 23.30 14.96", "Si 5.51 5.53 14.97", "Si 5.18 23.29 14.97", "Si 7.27 19.29 15.22", "Si 3.37 19.33 15.32", "Si 7.54 13.33 15.64", "Si 3.73 13.33 15.67", "Si 5.36 3.31 15.70", "Si 1.47 3.31 15.72", "Si 1.71 9.18 15.98", "Si 5.67 9.17 16.03", "Si 7.08 23.01 16.29", "Si 10.91 22.98 16.33", "Si 7.36 17.27 16.41", "Si 3.49 17.27 16.45", "Si 8.79 7.00 16.65", "Si 6.32 6.99 16.69", "Si 9.51 12.95 16.93", "Si 3.41 3.03 16.98", "Si 7.13 20.77 17.00", "Si 7.23 2.99 17.04", "Si 5.68 12.96 17.04", "Si 10.90 20.77 17.17", "Si 5.45 17.58 17.77", "Si 1.85 10.69 17.78", "Si 9.27 17.63 17.80", "Si 5.74 10.69 17.84", "Si 2.97 0.91 17.99", "Si 6.80 0.88 18.02", "Si 5.20 19.98 18.12", "Si 8.93 20.01 18.31", "Si 1.87 5.95 18.63", "Si 3.86 4.64 18.66", "Si 5.83 5.99 18.76", "Si 7.69 4.53 18.78", "Si 9.63 13.95 19.06", "Si 3.80 10.57 19.18", "Si 7.69 10.59 19.23", "Si 5.81 13.91 19.24", "Si 0.95 0.84 19.38", "Si 4.76 0.87 19.40", "Si 9.66 16.30 19.72", "Si 5.83 16.28 19.74", "Si 3.82 12.84 20.00", "Si 7.78 12.85 20.07", "Si 5.36 20.66 20.33", "Si 4.32 3.03 20.36", "Si 7.85 20.68 20.39", "Si 0.49 2.95 20.43", "Si 2.02 7.26 20.57", "Si 5.90 7.36 20.73", "Si 3.90 8.72 20.77", "Si 7.86 8.74 20.84", "Si 4.63 22.87 21.01", "Si 3.96 16.82 21.03", "Si 7.82 16.80 21.06", "Si 8.35 22.91 21.08", "Si 6.23 3.37 21.67", "Si 2.40 3.35 21.68", "Si 4.36 19.06 21.86", "Si 8.10 19.00 22.01", "Si 3.29 13.21 22.23", "Si 8.54 13.21 22.27", "Si 10.30 23.19 22.34", "Si 2.27 5.62 22.38", "Si 6.41 23.29 22.44", "Si 6.12 5.63 22.44", "Si 3.97 15.38 22.90", "Si 7.93 15.38 22.95", "Si 3.35 9.48 22.96", "Si 8.59 9.50 22.99", "Si 10.10 19.43 23.21", "Si 6.24 1.67 23.31", "Si 6.19 19.34 23.35", "Si 2.39 1.73 23.37", "Si 4.18 5.82 23.76", "Si 8.07 5.82 23.77", "Si 3.96 11.61 23.81", "Si 8.02 11.60 23.88", "Si 10.12 21.63 24.11", "Si 6.25 21.61 24.13", "Si 5.96 15.62 24.20", "Si 9.84 15.78 24.30", "Si 0.43 2.00 24.65", "Si 4.32 1.99 24.65", "Si 4.09 7.98 24.66", "Si 8.07 7.96 24.70", "Si 5.98 11.90 25.06", "Si 10.01 17.96 25.09", "Si 6.11 17.81 25.12", "Si 2.17 11.95 25.29", "Si 8.17 21.94 25.45", "Si 4.32 21.94 25.47", "Si 4.24 4.20 25.49", "Si 8.09 4.21 25.50", "Si 6.07 8.30 25.92", "Si 6.00 14.09 25.98", "Si 9.87 14.17 26.05", "Si 2.24 8.23 26.09", "Si 4.28 0.40 26.37", "Si 0.42 0.40 26.37", "Si 8.06 18.20 26.40", "Si 4.21 18.19 26.44", "Si 6.16 4.53 26.82", "Si 2.32 4.50 26.83", "Si 6.04 10.42 26.91", "Si 2.21 10.39 27.02", "Si 8.10 20.40 27.23", "Si 4.26 20.39 27.26", "Si 7.93 14.44 27.34", "Si 4.12 14.44 27.36", "Si 2.35 0.73 27.69", "Si 6.19 0.73 27.69", "Si 6.11 6.72 27.69", "Si 2.28 6.66 27.80", "Si 8.02 16.63 28.18", "Si 4.17 16.63 28.22", "Si 7.95 10.71 28.28", "Si 4.15 10.71 28.30", "Si 10.01 20.69 28.56", "Si 6.19 20.72 28.56", "Si 6.18 2.94 28.57", "Si 2.34 2.92 28.58", "Si 8.02 7.01 29.05", "Si 4.22 7.01 29.09", "Si 7.95 12.89 29.14", "Si 4.11 12.89 29.16", "Si 10.03 22.89 29.42", "Si 6.19 22.90 29.43", "Si 6.11 16.95 29.52", "Si 9.94 16.93 29.53", "Si 8.11 3.25 29.90", "Si 4.27 3.25 29.91", "Si 7.97 9.15 30.06", "Si 4.15 9.16 30.09", "Si 6.17 19.16 30.34", "Si 9.97 19.14 30.34", "Si 6.04 13.19 30.48", "Si 2.17 13.18 30.48", "Si 4.26 23.21 30.72", "Si 8.12 23.21 30.74", "Si 8.06 5.45 30.79", "Si 4.25 5.44 30.82", "Si 6.07 15.39 31.31", "Si 9.90 15.38 31.32", "Si 2.19 9.47 31.40", "Si 6.07 9.45 31.43", "Si 4.22 19.49 31.60", "Si 0.46 1.65 31.62", "Si 4.32 1.64 31.64", "Si 8.06 19.45 31.72", "Si 2.29 5.78 32.10", "Si 6.17 5.76 32.15", "Si 6.01 11.65 32.28", "Si 2.12 11.65 32.30", "Si 4.26 21.68 32.48", "Si 8.12 21.67 32.51", "Si 4.14 15.68 32.62", "Si 7.98 15.69 32.65", "Si 2.40 1.95 32.94", "Si 6.26 1.95 32.95", "Si 2.22 7.90 33.19", "Si 6.08 7.88 33.21", "Si 4.20 17.93 33.33", "Si 8.02 17.87 33.50", "Si 4.07 11.92 33.60", "Si 7.89 11.99 33.68", "Si 2.35 4.14 33.75", "Si 6.19 22.01 33.79", "Si 6.24 4.12 33.81", "Si 10.06 22.01 33.81", "Si 4.05 14.12 34.42", "Si 7.87 14.24 34.52", "Si 4.13 8.19 34.56", "Si 7.99 8.18 34.58", "Si 10.03 18.23 34.68", "Si 2.50 0.43 34.75", "Si 6.04 18.20 34.76", "Si 6.37 0.44 34.76", "Si 4.28 4.44 35.01", "Si 8.18 4.40 35.11", "Si 4.01 10.40 35.44", "Si 7.82 10.40 35.46", "Si 6.19 20.42 35.50", "Si 10.08 20.42 35.51", "Si 9.84 14.55 35.77", "Si 5.88 14.56 35.83", "Si 4.47 0.72 36.08", "Si 0.63 0.75 36.13", "Si 4.18 6.47 36.21", "Si 8.06 6.46 36.24", "Si 2.76 16.73 36.44", "Si 5.23 16.74 36.49", "Si 2.04 10.78 36.73", "Si 8.14 20.70 36.77", "Si 4.42 2.96 36.79", "Si 4.31 20.74 36.83", "Si 5.87 10.77 36.83", "Si 0.65 2.96 36.97", "Si 6.10 6.15 37.56", "Si 9.70 13.04 37.58", "Si 2.28 6.10 37.60", "Si 5.81 13.04 37.63", "Si 8.58 22.82 37.78", "Si 4.75 22.85 37.82", "Si 6.35 3.75 37.91", "Si 2.62 3.72 38.11", "Si 9.68 17.78 38.42", "Si 7.69 19.09 38.45", "Si 5.72 17.74 38.55", "Si 3.85 19.20 38.57", "Si 1.91 9.78 38.85", "Si 7.75 13.16 38.97", "Si 3.85 13.15 39.03", "Si 5.74 9.82 39.04", "Si 10.60 22.89 39.17", "Si 6.79 22.87 39.20", "Si 1.89 7.43 39.51", "Si 5.72 7.45 39.53"]}, "notes_on_the_results": {"doubts": ["Few or none of the search's random starts led straight to this form, so a lower one may well exist.", "In r²SCAN and HSE06 the cleaved cell is spin-polarised."]}, "run_times": ["search for the boundary's low forms, on Tersoff's potential for silicon (in LAMMPS) and the learned potential PET-MAD, 3 runs: 2,773 to 3,678 s each on 16 vCPUs (AMD EPYC).", "search for the boundary's low forms, on Kumagai's potential for silicon (in LAMMPS) and the learned potential PET-MAD, 3 runs: 2,739 to 3,654 s each on 16 vCPUs (AMD EPYC).", "r²SCAN relaxation of the bulk, in our DFT code (2 atoms): 4 s on 16 vCPUs (AMD EPYC).", "r²SCAN relaxation of one form of the boundary, with single points of it and of the perfect crystal, in our DFT code, 4 runs (352 atoms): 17 to 19 s each on one H100.", "r²SCAN single points of the bicrystal and the perfect crystal, in our DFT code, 3 runs (352 atoms): 25 to 32 s each on one H100.", "search for the weakest cut, on the learned potential PET-MAD (352 atoms): 434 s on 16 vCPUs (AMD EPYC 9755).", "r²SCAN relaxation and single point of the cleaved cell, in our DFT code, 2 runs (352 atoms): 90 to 94 s each on one H100.", "search for the weakest cut, by annealing on broken bonds and then on the learned potential PET-MAD (352 atoms): 854 s on 16 vCPUs (AMD EPYC 9755).", "HSE06 relaxation of the bulk, in our DFT code (2 atoms): 17 s on 16 vCPUs (AMD EPYC).", "HSE06 single points of the bicrystal and the perfect crystal, in our DFT code (352 atoms): 71 s on one H100.", "HSE06 single point of the cleaved cell, in our DFT code (352 atoms): 135 s on one H100.", "PBEsol relaxation of the bulk, in our DFT code (2 atoms): 4 s on 16 vCPUs (AMD EPYC).", "PBEsol single points of the bicrystal and the perfect crystal, in our DFT code (352 atoms): 20 s on one H100.", "PBEsol single point of the cleaved cell, in our DFT code (352 atoms): 25 s on one H100.", "search for the perfect crystal's weakest flat cut, on the learned potential PET-MAD (64 atoms): 38 s on 8 vCPUs (AMD EPYC).", "r²SCAN relaxation and single point of the cleaved cell, in our DFT code (64 atoms): 1,732 s on 16 vCPUs (Intel Xeon Platinum 8259CL)."]}